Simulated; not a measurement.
{"formula": "TiPd6Ag", "space_group": "P4/mmm", "property": "orbital make-up of the electronic states", "method": {"name": "r²SCAN, with Löwdin's projections of the states", "program": "our DFT code", "known_error": "In our tests on 61 crystals, our DFT code and VASP agreed within 0.05 eV on a centre and 1 point on a share nine times in ten, but another choice of orbitals often changes a share by 10 to 60% of itself, and typically moves a centre by 0.1 eV, or by 0.3 for an early metal's d and 0.7 for a metal's p."}, "notes": ["Our DFT code projects the states on free atoms' orbitals, made orthogonal by Löwdin's method, and our own script averages over energy, so counts and shares are approximate.", "A shell's centre is the mean energy of the middle 80% of its filled states, over all its element's atoms, and its marks are the means around their 10% and 90% points. Its count includes its share of the bonds, so a formally empty shell has one too.", "Energies are from the Fermi level, and states are counted down to −12 eV, or −17 for Ti 3d. A shell may have gaps between its marks, so its centre is a mean and needn't be a level. Weight in a distant band can pull a mark far out, and the centre too.", "Densities of states are of both spins, and are converged to about 5%, except beside narrow peaks and in dips. Those at the Fermi level are averaged over about 0.1 eV, so beside a steep edge they take in its tail.", "The rest of the states lies in shells that aren't named, such as most elements' outer s, or in no orbital, as between the atoms. Most metals' empty p shells aren't projected on, so their neighbours' counts and shares take in part of that weight."], "values": {"filled_shells": {"Ti 3d": {"electrons_per_atom": 2.6, "centre_eV": -2.49, "lower_mark_eV": -4.6, "upper_mark_eV": -0.5}, "Pd 4d": {"electrons_per_atom": 9.3, "centre_eV": -2.68, "lower_mark_eV": -4.7, "upper_mark_eV": -0.8}, "Ag 4d": {"electrons_per_atom": 9.8, "centre_eV": -4.36, "lower_mark_eV": -5.4, "upper_mark_eV": -2.1}}, "states_at_the_fermi_level_per_eV_per_atom": 0.74, "mean_states_per_eV_per_atom_in_ranges_from_the_fermi_level": {"−1.5 to 0 eV": 1.33, "−0.3 to 0 eV": 1.03, "0 to 0.3 eV": 0.59, "0 to 1.5 eV": 0.62}, "shares_at_the_fermi_level_percent": {"Pd 4d": 71, "Ti 3d": 11, "Ag 4d": 2, "the rest": 16}, "states_at_the_fermi_level_per_eV_per_atom_of_its_element": {"Ti 3d": 0.67, "Pd 4d": 0.7, "Ag 4d": 0.12}}, "structure": {"cell": {"a": 5.612, "c": 3.841}, "sites": [["Ti", "1a", 0, 0, 0], ["Pd", "2f", 0, 0.5, 0], ["Pd", "4k", 0.2428, 0.2428, 0.5], ["Ag", "1c", 0.5, 0.5, 0]], "relaxed_in": "r²SCAN", "starting_structure": "a guess, made by putting other elements into a known structure and scaling its cell"}, "ground_state": {"method": "r²SCAN", "program": "our DFT code", "energy_above_hull_meV_per_atom": 19, "magnetic_order": "none"}, "notes_on_the_results": {"notes": ["Within 1.5 eV of the Fermi level the density of states, per eV and atom and averaged over about 0.1 eV, is highest (2.21) at the lower end of that range. Within 1.5 eV of the Fermi level it is lowest (0.23) at +0.65 eV."]}, "run_times": {"this_property": ["Our DFT code, r²SCAN single point with density of states (8 atoms, 441 k-points, 2,448-point k-mesh for the density of states): 12 s on 16 vCPUs (AMD EPYC)."]}}